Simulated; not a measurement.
{"title": "Ordered monolayers of R–OH (R = octyl) on bare Al(111)", "method": "Plane-wave PAW DFT in VASP 6.6.1, at 0 K with no vibrations. rev-vdW-DF2 relaxed the structures, and r²SCAN+rVV10, optB88-vdW and BEEF-vdW are single points on those. The three vdW-DFs use VASP's recommended PAW datasets at 500 eV, and r²SCAN+rVV10 harder ones at 600 eV. The single points have real-space projectors, a dipole correction and on a metal a finer mesh of k-points than the relaxations. Smearing is Gaussian, of 0.15 eV on a metal and otherwise 0.03, and energies are extrapolated to none. At each density, rigid molecules with extended chains were packed from random starts, the learned potential PET-MAD-S with D3 relaxed and varied the best of those, and DFT relaxed the lowest few. The free molecule is the lowest of up to four conformers, with its chain extended. Where a layer seemed to lie too high it had a further start, which was built from a like layer with another tail or on a like face, or came from a longer search on the potential.", "known_errors": "This kind of calculation missed our marks against measured monolayers, each of which was compared at its measured density, or else at the one with the lowest energy per molecule. For 33 layers the change of work function was off by 0.5 to 0.6 eV (69 to 87%, by the functional), mostly too negative, which is about as poor as guessing one value. Only 8 of those were measured from a clean face, and there rev-vdW-DF2 was off by 0.4 eV (56%). The tilts of 22 were off by 23° (109%), mostly too large. The thicknesses of 13 were off by 18%, and the densities of 18 by 19%, both mostly too small. The energies are unchecked. A second, harder search of 55 random layers found a packing over 0.1 eV lower for 3 of them, by up to 0.3 eV (16%). It moved their changes of work function, which depend strongly on the packing, by about 0.14 eV (12%) on average, and by up to 1.6 eV. Finer k-points moved 16 layers' energies by at most 0.02 eV (0.3% on average). The layer is a perfect crystal with at most three molecules in its cell, on a flat face. So small a cell can space the heads unevenly, which overstates a layer's crowding. A real layer has disordered chains, domains and pinholes, and may rebuild the face, as thiolates do on Cu, Ag and Au by binding adatoms. The search started from the stated form of the head, with acidic protons free to move, so another form may be lower. No barrier to forming the layer, or to its falling apart, was calculated. The energies leave out the entropy that a gas loses on binding, and any solvent, so they don't by themselves say which density forms. ", "face": {"name": "bare Al(111)", "made": "The slab was cut from the bulk crystal, with 4 atomic layers. The lowest 2 are held at the bulk's places. It keeps the lattice constants of r²SCAN+rVV10, and was relaxed again in each layer's own cell.", "known_error": "This slab is thin: in single points with six more planes, three layers bound 0.05 to 0.14 eV (3 to 4%) more weakly, and their changes of work function were up to 0.1 eV (8%) more negative."}, "molecule": {"formula": "C₈H₁₈O", "smiles": "OCCCCCCCC", "R": "octyl"}, "equation": "R–OH → RO* + ½ H₂", "notation": "* marks what is on the face, and a negative energy is downhill from the clean face and the gas. A tilt is from the face's normal, and the thickness runs from the clean face's highest atom to each molecule's highest, both other than H, and is averaged over the cell's molecules. The change of work function is that of the vacuum level over the face, against that under the slab.", "layers": [{"molecules_per_nm²": 4.84, "area_per_molecule_Å²": 20.7, "molecules_in_the_cell": 1, "k_points": "10×10", "energy_of_the_equation_per_molecule_eV": {"rev-vdW-DF2": -1.71, "r²SCAN+rVV10": -1.54, "optB88-vdW": -2.12, "BEEF-vdW": -1.35}, "energy_per_area_in_rev-vdW-DF2_eV_per_nm²": -8.3, "work_function_of_the_clean_slab_eV": {"rev-vdW-DF2": 4.3, "r²SCAN+rVV10": 4.21, "optB88-vdW": 4.26, "BEEF-vdW": 4.32}, "tilt_of_each_tail_degrees": [34], "thickness_Å": 10.2, "gauche_bonds_within_the_cell's_tails": 0, "each_molecule's_bonds_to_the_face_Å": ["O–Al 1.95, O–Al 1.95"], "packings_relaxed_with_the_potential": 51, "DFT's_other_packings_above_it_eV_per_molecule": [0.04, 0.04, 0.1]}, {"molecules_per_nm²": 4.15, "area_per_molecule_Å²": 24.1, "molecules_in_the_cell": 2, "k_points": "6×6", "energy_of_the_equation_per_molecule_eV": {"rev-vdW-DF2": -1.72, "r²SCAN+rVV10": -1.65, "optB88-vdW": -2.07, "BEEF-vdW": -1.35}, "energy_per_area_in_rev-vdW-DF2_eV_per_nm²": -7.1, "work_function_of_the_clean_slab_eV": {"rev-vdW-DF2": 4.24, "r²SCAN+rVV10": 4.17, "optB88-vdW": 4.22, "BEEF-vdW": 4.28}, "tilt_of_each_tail_degrees": [44, 46], "thickness_Å": 9.1, "gauche_bonds_within_the_cell's_tails": 0, "each_molecule's_bonds_to_the_face_Å": ["O–Al 1.91, O–Al 1.95", "O–Al 1.95, O–Al 1.95"], "packings_relaxed_with_the_potential": 80, "DFT's_other_packings_above_it_eV_per_molecule": [0.0, 0.04]}, {"molecules_per_nm²": 3.63, "area_per_molecule_Å²": 27.6, "molecules_in_the_cell": 1, "k_points": "8×8", "energy_of_the_equation_per_molecule_eV": {"rev-vdW-DF2": -1.77, "r²SCAN+rVV10": -1.73, "optB88-vdW": -2.09, "BEEF-vdW": -1.53}, "energy_per_area_in_rev-vdW-DF2_eV_per_nm²": -6.4, "work_function_of_the_clean_slab_eV": {"rev-vdW-DF2": 4.25, "r²SCAN+rVV10": 4.17, "optB88-vdW": 4.22, "BEEF-vdW": 4.29}, "tilt_of_each_tail_degrees": [50], "thickness_Å": 8.6, "gauche_bonds_within_the_cell's_tails": 0, "each_molecule's_bonds_to_the_face_Å": ["O–Al 1.94, O–Al 1.95"], "packings_relaxed_with_the_potential": 62, "DFT's_other_packings_above_it_eV_per_molecule": [0.08, 0.15]}], "between_the_densities": {"molecules_per_nm²_with_the_lowest_energy_per_molecule": {"rev-vdW-DF2": 3.63, "r²SCAN+rVV10": 3.63, "optB88-vdW": 4.84, "BEEF-vdW": 3.63}, "one_density_is_within_0.05_eV_of_the_lowest_in_every_method": true, "energy_of_each_added_molecule_eV": {"from 3.63 to 4.15 per nm²": {"rev-vdW-DF2": -1.4, "r²SCAN+rVV10": -1.1, "optB88-vdW": -2.0, "BEEF-vdW": -0.1}, "from 4.15 to 4.84 per nm²": {"rev-vdW-DF2": -1.6, "r²SCAN+rVV10": -0.9, "optB88-vdW": -2.4, "BEEF-vdW": -1.4}}, "note": "An added molecule's energy is a small difference between two layers, which magnifies their errors several times."}, "structure_of_one_layer": {"molecules_per_nm²": 4.84, "cell_Å": [[-4.23, -2.442, 0.0], [0.0, -4.885, 0.0], [0.0, 0.0, 36.0]], "atoms_Å": ["Al -2.82 -3.26 1.00 held", "Al -1.41 -4.07 3.30 held", "Al -0.01 0.05 5.63", "Al -3.30 -3.54 7.85", "Al -1.41 -0.81 1.00 held", "Al 0.00 -1.63 3.30 held", "Al -2.78 -4.92 5.62", "Al -1.93 -1.08 8.51", "Al 0.00 -3.26 1.00 held", "Al -2.82 -1.63 3.30 held", "Al -1.34 -2.41 6.13", "Al -0.48 -3.59 8.52", "O -5.47 -4.79 9.81", "C -4.88 -4.44 11.09", "C -5.85 -3.60 11.90", "C -5.30 -3.21 13.27", "C -6.26 -2.30 14.04", "C -5.74 -1.89 15.42", "C -6.69 -0.97 16.18", "C -6.16 -0.55 17.55", "C -7.12 0.35 18.31", "H -3.94 -3.89 10.91", "H -4.63 -5.39 11.61", "H -6.09 -2.69 11.33", "H -6.80 -4.16 12.02", "H -4.33 -2.70 13.15", "H -5.10 -4.12 13.87", "H -6.46 -1.40 13.44", "H -7.23 -2.81 14.15", "H -4.75 -1.39 15.31", "H -5.55 -2.80 16.03", "H -6.88 -0.06 15.57", "H -7.67 -1.47 16.29", "H -5.96 -1.46 18.15", "H -5.19 -0.04 17.43", "H -8.09 -0.15 18.49", "H -7.34 1.27 17.74", "H -6.72 0.66 19.29"]}, "run_times": ["rev-vdW-DF2 relaxation of a molecule in VASP, with the learned potential PET-MAD-S choosing the steps, 2 runs (27 atoms): 233 to 370 s each on 32 vCPUs (AMD EPYC).", "single points of a molecule in VASP, in rev-vdW-DF2, optB88-vdW, BEEF-vdW (27 atoms): 374 s on 32 vCPUs (AMD EPYC).", "single points of a molecule in VASP, in r²SCAN+rVV10 (27 atoms): 314 s on 32 vCPUs (Intel Xeon).", "rev-vdW-DF2 relaxation of a molecule in VASP, with the learned potential PET-MAD-S choosing the steps (2 atoms): 160 s on 8 vCPUs (AMD EPYC).", "single points of a molecule in VASP, in rev-vdW-DF2, optB88-vdW, BEEF-vdW (2 atoms): 206 s on 8 vCPUs (AMD EPYC).", "single points of a molecule in VASP, in r²SCAN+rVV10 (2 atoms): 183 s on 8 vCPUs (AMD EPYC).", "search over packings with the learned potential PET-MAD-S and D3, 2 runs (38 to 42 atoms): 193 to 217 s each on 16 vCPUs (AMD EPYC).", "rev-vdW-DF2 relaxation in VASP, with the learned potential PET-MAD-S choosing the steps, 15 runs (12 to 42 atoms): 369 to 1,461 s each on 16 vCPUs (AMD EPYC, Intel Xeon).", "single points in VASP, in rev-vdW-DF2, optB88-vdW, BEEF-vdW, 8 runs (12 to 42 atoms): 394 to 1,048 s each on 16 vCPUs (AMD EPYC, Intel Xeon).", "single points in VASP, in r²SCAN+rVV10, 6 runs (12 to 80 atoms): 702 to 2,664 s each on 32 vCPUs (AMD EPYC).", "single points in VASP, in rev-vdW-DF2, with spin, 2 runs (38 to 42 atoms): 388 to 538 s each on 16 vCPUs (AMD EPYC).", "search over packings with the learned potential PET-MAD-S and D3 (80 atoms): 419 s on 32 vCPUs (AMD EPYC).", "rev-vdW-DF2 relaxation in VASP, with the learned potential PET-MAD-S choosing the steps, 3 runs (80 atoms): 1,347 to 2,469 s each on 32 vCPUs (AMD EPYC).", "single points in VASP, in rev-vdW-DF2, optB88-vdW, BEEF-vdW, 2 runs (80 atoms): 1,368 to 1,636 s each on 32 vCPUs (AMD EPYC).", "single points in VASP, in rev-vdW-DF2, with spin (80 atoms): 673 s on 32 vCPUs (AMD EPYC)."]}